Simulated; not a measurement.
{"formula": "Y2TaB6", "space_group": "P6/mmm", "property": "Bader charges", "method": {"name": "r²SCAN, with Bader's analysis of the density", "program": "our DFT code", "known_error": "In our tests on over 100 crystals, our DFT code's and VASP's mean charges of an element differed by 0.01 e in the median, and by about 0.3 e at most, in perchlorates, where our DFT code's match a calculation with all the electrons."}, "notes": ["A Bader charge is not an oxidation state: in a salt it's usually smaller, and in an alloy it also counts how the atoms share the space.", "Our own script averages the atoms' charges, and gives any maximum of the density on a bond between two like atoms of a non-metal or metalloid to those atoms.", "Electrons between the atoms, as in an electride, count as an atom's unless the density has a maximum there.", "The values leave out spin–orbit coupling."], "structure": {"cell": {"a": 5.583, "c": 3.635}, "sites": [["Y", "2c", "1/3", "2/3", 0], ["Ta", "1a", 0, 0, 0], ["B", "6k", 0.3183, 0, 0.5]], "relaxed_in": "r²SCAN", "starting_structure": "a guess, made by putting other elements into a known structure and scaling its cell"}, "values": {"mean_charges_e": {"Y": 1.61, "Ta": 1.39, "B": -0.77}, "mean_basin_volumes_Å3": {"Y": 12.4, "Ta": 13.7, "B": 9.9}}, "ground_state": {"method": "r²SCAN", "program": "our DFT code", "energy_above_hull_meV_per_atom": 24, "magnetic_order": "none"}, "run_times": {"this_property": ["Our DFT code, r²SCAN single point with Bader charges (9 atoms, 1,134 k-points): 15 s on 4 vCPUs (AMD EPYC)."]}}